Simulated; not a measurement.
{"formula": "Na2Hg(SO4)2", "space_group": "C2/c", "property": "orbital make-up of the electronic states", "method": {"name": "r²SCAN, with Löwdin's projections of the states", "program": "our DFT code", "known_error": "In our tests on 61 crystals, our DFT code and VASP agreed within 0.05 eV on a centre and 1 point on a share nine times in ten, but another choice of orbitals often changes a share by 10 to 60% of itself, and typically moves a centre by 0.1 eV, or by 0.3 for an early metal's d and 0.7 for a metal's p."}, "notes": ["Our DFT code projects the states on free atoms' orbitals, made orthogonal by Löwdin's method, and our own script averages over energy, so counts and shares are approximate.", "A shell's centre is the mean energy of the middle 80% of its filled states, over all its element's atoms, and its marks are the means around their 10% and 90% points. Its count includes its share of the bonds, so a formally empty shell has one too.", "What a shell has below the lowest energy that is counted, as in the 2s bands of N, O and F, is left out, so its count can be short.", "Energies are from the valence-band top, and states are counted down to −12 eV, or −17 for Hg 5d. A shell may have gaps between its marks, so its centre is a mean and needn't be a level. Weight in a distant band can pull a mark far out, and the centre too.", "The shares of the highest filled and the lowest empty state are means over any states that are degenerate with them. Those within 0.3 eV can differ, since a flatter band nearby can outweigh that state.", "These states are calculated without spin–orbit coupling, which would split Hg 5d.", "The remaining notes are on the crystal's structure and ground state.", "The gap in r²SCAN is typically 20 to 30% too narrow, by our tests."], "caution": "Some of these results are doubtful; see the notes after them.", "values": {"filled_shells": {"Hg 5d": {"electrons_per_atom": 9.9, "centre_eV": -4.53, "lower_mark_eV": -6.2, "upper_mark_eV": -2.3}, "S 3p": {"electrons_per_atom": 1.2, "centre_eV": -6.31, "lower_mark_eV": -7.0, "upper_mark_eV": -3.8}, "O 2p": {"electrons_per_atom": 4.9, "centre_eV": -3.09, "lower_mark_eV": -7.1, "upper_mark_eV": -0.6}}, "shares_within_0.3_eV_of_the_valence_band_top_percent": {"O 2p": 86, "Hg 5d": 13, "the rest": 2}, "shares_within_0.3_eV_of_the_conduction_band_bottom_percent": {"O 2p": 14, "S 3p": 2, "Hg 5d": 1, "the rest": 84}, "shares_of_the_highest_filled_state_percent": {"O 2p": 84, "Hg 5d": 14, "the rest": 1}, "shares_of_the_lowest_empty_state_percent": {"O 2p": 11, "S 3p": 2, "Hg 5d": 1, "the rest": 87}}, "structure": {"cell": {"a": 10.006, "b": 8.318, "c": 8.688, "beta": 112.84}, "sites": [["Na", "8f", 0.1368, 0.0607, 0.4422], ["Hg", "4e", 0, 0.5613, 0.25], ["S", "8f", 0.1957, 0.2834, 0.1956], ["O", "8f", 0.123, 0.1276, 0.139], ["O", "8f", 0.1522, 0.4053, 0.0622], ["O", "8f", 0.1433, 0.2321, 0.7333], ["O", "8f", 0.1567, 0.3417, 0.3368]], "relaxed_in": "r²SCAN", "starting_structure": "a guess, made by putting other elements into another crystal's structure, and relaxing or resizing it with learned potentials"}, "ground_state": {"method": "r²SCAN", "program": "our DFT code", "energy_above_hull_meV_per_atom": 0, "magnetic_order": "none"}, "notes_on_the_results": {"notes": ["The rest of the states lies in shells that aren't named, such as most elements' outer s, or in no orbital, as between the atoms. At the conduction-band bottom it is so large that the named shells are a poor description. Most metals' empty p shells aren't projected on, so their neighbours' counts and shares take in part of that weight."]}, "run_times": {"this_property": ["Our DFT code, r²SCAN single point with density of states (26 atoms, 48 k-points, 567-point k-mesh for the density of states): 38 s on 16 vCPUs (AMD EPYC)."]}}